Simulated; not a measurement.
{"material": "R-3 MgTiO₃(10-14) on F-43m InP(110)", "family": "junctions of semiconductors and insulators", "design": {"substrate": "InP", "film": "MgTiO3", "fit": 1}, "method": "One abrupt interface between two stoichiometric slabs in vacuum, at 0 K, with the film strained to the substrate. Indices are on the axes of each space group's standard setting. Each crystal was relaxed beforehand in r²SCAN+rVV10 in VASP. The learned potential PET-MAD ranked its faces and endings, and with D3 chose the arrangement, and but for magnetic metals and some other magnets set the film's thinning and inner displacements and each slab's far face, which DFT holds as they are. r²SCAN+rVV10 in our DFT code (PAW, 480 eV, dipole correction) relaxed up to 6 Å on each side of the interface, and the same atoms of each slab alone, for up to three pairs of endings. The values are those of the pair with the highest work of separation less the cost of its two cuts, which is the potential's less what the bare slabs gain in DFT. Band edges are those of the unstrained bulk crystals in HSE06, plus any spin–orbit shift from r²SCAN in VASP, lined up by the atoms' potentials in each slab's middle, and followed to the interface along any field there.", "check_against_measurements": {"summary": "The valence offsets were compared with published measurements on 103 pairs, whatever face was measured, and the conduction offsets on 40, many of them derived from measured gaps. They were 0.91 and 0.93 eV off (root mean square). Half of the valence offsets were within 0.38 eV, but 19 missed by over 1 eV, and the worst by 3.9 eV. Sorted afterwards, those with a face that is said to be made neutral by a partly filled plane, or with a warning of a field, did no better than predicting no change, and those with a gap of over 6 eV were about 1.2 eV off. The work and the dipole are unchecked. About a fifth of the library was added after this comparison: most of its magnets, ordered alloys and semimetals, every crystal of over 24 atoms, and those with Pr, Nd or a noble gas.", "properties": {"valence offset": {"bar": "missed, with a mean error in a change of 0.92 eV, against a bar of 0.35 and 1.76 for predicting no change", "least_change_taken_as_resolved": "0.95 eV"}, "conduction offset": {"bar": "missed, with a mean error in a change of 0.70 eV, against a bar of 0.35 and 1.42 for predicting no change", "least_change_taken_as_resolved": "0.95 eV"}}}, "known_limit": "Our DFT code often warns that a k-mesh, which is shifted off Γ, lacks the crystal's symmetry. For 107 bulk crystals with that warning, the HSE06 gaps were within 0.1 eV of VASP's. Its effect on the slabs is untested.", "warnings": ["Nothing tests how far the two crystals would react in time, or whether this interface could be grown. Other faces, endings or oxygen contents can give very different values."], "caution": "Some of these results are doubtful; see the notes after them.", "substrate": {"formula": "InP", "space_group": "F-43m", "lattice_lengths_A": [5.886, 5.886, 5.886], "face": "(110)", "cells_in_the_ending": 1, "outer_planes_before_relaxing": "InP, InP at 2.1 Å", "on_the_relaxed_bare_face": "each element's outermost atom lies at a depth of 0.0 Å for P and 0.7 Å for In", "hse06_gap_eV": 1.38, "r2scan_rvv10_gap_without_spin_orbit_coupling_eV": 1.06, "spin_orbit_coupling_included": true, "bare_ionisation_energy_eV": 5.61, "bare_electron_affinity_eV": 4.23}, "film": {"formula": "MgTiO3", "space_group": "R-3", "lattice_lengths_A": [5.045, 5.045, 13.805], "face": "(10-14)", "cells_in_the_ending": 1, "outer_planes_before_relaxing": "O, O₂ at 0.7 Å, MgTi at 1.1 Å, MgTi at 1.5 Å (the cut goes through a plane of O₂, and leaves it partly filled, with O)", "on_the_relaxed_bare_face": "each element's outermost atom lies at a depth of 0.0 Å for O, 1.0 Å for Ti and 1.1 Å for Mg", "note": "The lattice lengths are the unstrained crystal's, and the bare levels the strained film's.", "hse06_gap_eV": 5.27, "r2scan_rvv10_gap_without_spin_orbit_coupling_eV": 4.02, "spin_orbit_coupling_included": false, "bare_ionisation_energy_eV": 8.47, "bare_electron_affinity_eV": 3.2}, "fit": "2 cells of MgTiO₃(10-14) on 3 of InP(110), with [20-2-1] along [1-1-2], in 73.5 Å² and 206 atoms; the film is strained by +1.1% and −2.9% in the plane and +1.0% along its normal", "values": {"valence_offset_eV": -3.28, "conduction_offset_eV": 0.61, "work_of_separation_J_per_m2": 0.64, "shortest_distance_across_A": 2.16, "interface_dipole_eV": -0.42, "alignment": "straddling (type I), with the lower conduction edge in InP and the higher valence edge in InP"}, "standard_errors": {}, "definitions": {"valence_offset_eV": "The film's valence edge less the substrate's.", "conduction_offset_eV": "The film's conduction edge less the substrate's.", "work_of_separation_J_per_m2": "The energy to part the interface into two relaxed slabs, with the film still strained.", "shortest_distance_across_A": "The shortest distance between an atom of the substrate and one of the film.", "interface_dipole_eV": "How far joining raises the film's levels against the substrate's, from where a common vacuum level puts them."}, "search": ["the learned potential PET-MAD, with D3's dispersion, relaxed 32 placings, and has a work of separation of 0.69 J/m² for this one", "InP ends, before relaxing and in one cell of its face, in InP, InP at 2.1 Å", "MgTiO₃ ends, before relaxing and in one cell of its face, in O, O₂ at 0.7 Å, MgTi at 1.1 Å, MgTi at 1.5 Å (the cut goes through a plane of O₂, and leaves it partly filled, with O)"], "other_endings": [], "bonding": "shortest distance across 2.16 Å (O–In, the film's atom first); contacts within 1.17 times their covalent radii and 0.7 Å of both atoms' shortest: O–In 4.1 per nm² at 2.16–2.40 Å, Ti–P 1.4 per nm² at 2.68 Å, Mg–P 2.7 per nm² at 2.76–2.79 Å", "structure": {"cell_A": [[4.162, 5.886, 0.0], [-8.324, 5.886, 0.0], [0.0, 0.0, 56.0]], "symbols": "In P In P In P In P In P In P In P In P In P In P In P In P In P In P In P In P In P In P In P In P In P In P In P In P In P In P In P In P In P In P In P In P In P O O O Mg Ti Ti Mg O O O O O O Mg Ti Ti Mg O O O O O O Mg Ti Ti Mg O O O O O O Mg Ti Ti Mg O O O O O O Mg Ti Ti Mg O O O O O O Mg Ti Ti Mg O O O O O O Mg Ti Ti Mg O O O O O O Mg Ti Ti Mg O O O O O O Mg Ti Ti Mg O O O O O O Mg Ti Ti Mg O O O O O O Mg Ti Ti Mg O O O O O O Mg Ti Ti Mg O O O O O O Mg Ti Ti Mg O O O O O O Mg Ti Ti Mg O O O", "substrate_atoms": 66, "positions_from_the_learned_potential_A": [[-4.16, 5.47, 7.95], [-2.08, 10.12, 7.29], [-2.08, 8.82, 9.51], [-4.16, 7.35, 9.61], [-4.16, 5.87, 11.7], [-2.08, 10.27, 11.64], [-2.08, 8.83, 13.75], [-4.16, 7.36, 13.75], [-4.16, 5.89, 15.83], [-2.08, 10.3, 15.83], [-2.08, 8.83, 17.91], [-4.16, 7.36, 17.91], [-4.16, 5.89, 19.99], [-2.08, 10.3, 19.99], [-2.08, 8.83, 22.07], [-4.16, 7.36, 22.07], [-4.1, 5.88, 24.14], [-6.22, 4.47, 24.12], [-1.98, 8.99, 26.27], [-4.04, 7.51, 26.11], [-4.08, 5.99, 28.09], [-6.09, 4.57, 28.31], [-4.16, 11.35, 7.95], [2.08, 4.23, 7.29], [-6.24, 8.82, 9.51], [0.0, 1.47, 9.61], [-4.16, 11.75, 11.7], [2.08, 4.38, 11.64], [2.08, 2.94, 13.75], [0.0, 1.47, 13.75], [0.0, 0.0, 15.83], [2.08, 4.41, 15.83], [2.08, 2.94, 17.91], [0.0, 1.47, 17.91], [0.0, 0.0, 19.99], [2.08, 4.41, 19.99], [2.08, 2.94, 22.07], [0.0, 1.47, 22.07], [4.11, 5.86, 24.15], [2.04, 4.37, 24.15], [-6.31, 8.62, 26.12], [-0.12, 1.38, 26.28], [-4.28, 11.32, 28.1], [2.0, 4.04, 28.21], [-0.0, 5.47, 7.95], [-2.08, 4.23, 7.29], [-2.08, 2.93, 9.51], [0.0, 7.35, 9.61], [0.0, 5.87, 11.7], [-2.08, 4.38, 11.64], [-2.08, 2.94, 13.75], [-0.0, 7.36, 13.75], [0.0, 5.89, 15.83], [-2.08, 4.41, 15.83], [-2.08, 2.94, 17.91], [-0.0, 7.36, 17.91], [0.0, 5.89, 19.99], [-2.08, 4.41, 19.99], [-2.08, 2.94, 22.07], [-0.0, 7.36, 22.07], [-0.02, 5.88, 24.14], [-2.07, 4.36, 24.21], [-2.12, 2.95, 26.38], [-0.02, 7.37, 26.21], [-0.0, 5.54, 27.94], [-2.18, 4.4, 28.5], [0.02, 4.14, 48.71], [0.79, 6.79, 48.05], [-6.64, 7.63, 48.09], [-2.7, 2.78, 47.59], [-4.77, 8.58, 47.73], [0.61, 3.05, 47.42], [2.44, 6.02, 47.15], [2.3, 4.06, 47.09], [-0.97, 2.02, 47.01], [-0.19, 4.73, 46.21], [-8.14, 5.78, 46.04], [1.02, 2.49, 45.33], [1.85, 6.42, 45.25], [1.53, 4.44, 44.98], [-0.52, 1.56, 44.98], [0.69, 7.72, 44.55], [-5.54, 7.73, 44.56], [-1.7, 2.83, 44.26], [-5.02, 9.7, 44.21], [-0.04, 0.53, 43.5], [0.37, 4.56, 43.31], [1.16, 7.16, 42.58], [-6.31, 8.14, 42.57], [-2.45, 3.24, 42.24], [-4.55, 9.13, 42.24], [0.86, 3.54, 41.83], [2.94, 6.48, 41.83], [2.63, 4.53, 41.5], [-0.67, 2.56, 41.49], [0.11, 5.17, 40.76], [-7.79, 6.25, 40.57], [1.31, 2.97, 39.84], [2.17, 6.89, 39.83], [1.87, 4.94, 39.5], [-0.22, 2.0, 39.5], [-3.14, 2.29, 39.09], [-5.23, 8.18, 39.09], [-1.37, 3.28, 38.76], [-4.68, 10.14, 38.75], [0.27, 0.98, 38.02], [0.69, 5.01, 37.84], [1.47, 7.61, 37.11], [-5.99, 8.59, 37.1], [-2.14, 3.69, 36.77], [-4.23, 9.58, 36.77], [1.18, 3.98, 36.36], [-0.91, 1.05, 36.36], [2.95, 4.98, 36.02], [-0.36, 3.01, 36.02], [0.43, 5.61, 35.29], [-7.48, 6.7, 35.09], [1.65, 3.42, 34.38], [-1.66, 1.45, 34.31], [2.17, 5.38, 34.02], [0.11, 2.46, 34.05], [-2.82, 2.73, 33.61], [-4.89, 8.67, 33.66], [-1.06, 3.73, 33.3], [-4.38, 10.64, 33.24], [0.66, 1.45, 32.57], [1.04, 5.45, 32.33], [-2.42, 2.24, 31.6], [-5.67, 9.09, 31.54], [-1.79, 4.15, 31.29], [-3.93, 10.09, 31.26], [1.39, 4.4, 30.79], [-0.68, 1.52, 31.13], [3.52, 5.6, 30.39], [-0.02, 3.35, 30.64], [0.73, 6.09, 29.89], [-4.14, 7.09, 48.71], [-3.37, 9.73, 48.05], [-2.48, 4.69, 48.09], [-6.86, 5.72, 47.59], [-0.61, 5.64, 47.73], [-3.56, 6.0, 47.42], [-1.73, 8.97, 47.15], [-1.86, 7.01, 47.09], [-5.14, 4.96, 47.01], [-4.35, 7.67, 46.21], [-3.98, 2.83, 46.04], [-3.14, 5.44, 45.33], [-2.31, 9.36, 45.25], [-2.63, 7.39, 44.98], [-4.68, 4.5, 44.98], [-3.47, 10.66, 44.55], [-1.38, 4.79, 44.56], [-5.86, 5.78, 44.26], [-0.85, 6.76, 44.21], [-4.2, 3.48, 43.5], [-3.79, 7.5, 43.31], [-3.01, 10.11, 42.58], [-2.15, 5.19, 42.57], [-6.62, 6.18, 42.24], [-0.38, 6.19, 42.24], [-3.3, 6.48, 41.83], [-1.23, 9.43, 41.83], [-1.53, 7.47, 41.5], [-4.84, 5.5, 41.49], [-4.06, 8.11, 40.76], [-3.63, 3.31, 40.57], [-2.85, 5.92, 39.84], [-1.99, 9.83, 39.83], [-2.3, 7.88, 39.5], [-4.39, 4.94, 39.5], [-7.3, 5.23, 39.09], [-1.07, 5.24, 39.09], [-5.53, 6.23, 38.76], [-0.52, 7.2, 38.75], [-3.9, 3.92, 38.02], [-3.47, 7.95, 37.84], [-2.69, 10.56, 37.11], [-1.83, 5.64, 37.1], [-6.3, 6.63, 36.77], [-0.07, 6.64, 36.77], [-2.98, 6.93, 36.36], [-5.07, 3.99, 36.36], [-1.21, 7.92, 36.02], [-4.52, 5.95, 36.02], [-3.72, 8.56, 35.3], [-3.31, 3.76, 35.07], [-2.51, 6.34, 34.38], [-5.82, 4.4, 34.35], [-1.95, 8.32, 34.08], [-4.04, 5.39, 34.02], [-6.97, 5.68, 33.64], [-0.74, 5.68, 33.61], [-5.2, 6.7, 33.33], [-0.2, 7.65, 33.3], [-3.6, 4.39, 32.5], [-3.17, 8.39, 32.45], [-6.5, 5.17, 31.63], [-1.53, 6.08, 31.59], [-5.82, 7.09, 31.43], [0.19, 7.08, 31.3], [-2.71, 7.5, 30.96], [-4.86, 4.41, 30.83], [-0.96, 8.33, 30.59], [-4.18, 6.37, 30.39], [-3.48, 8.92, 29.98]], "relaxed_positions_A": [[-4.16, 5.47, 7.95], [-2.08, 10.12, 7.29], [-2.08, 8.82, 9.51], [-4.16, 7.35, 9.61], [-4.16, 5.87, 11.7], [-2.08, 10.27, 11.64], [-2.08, 8.83, 13.75], [-4.16, 7.36, 13.75], [-4.16, 5.89, 15.83], [-2.08, 10.3, 15.83], [-2.08, 8.83, 17.91], [-4.16, 7.36, 17.91], [-4.16, 5.89, 19.99], [-2.08, 10.3, 19.99], [-2.08, 8.83, 22.07], [-4.16, 7.36, 22.07], [-4.09, 5.89, 24.14], [-6.21, 4.48, 24.12], [-1.96, 9.01, 26.27], [-4.03, 7.53, 26.09], [-4.08, 6.0, 28.05], [-6.08, 4.57, 28.33], [-4.16, 11.35, 7.95], [2.08, 4.23, 7.29], [-6.24, 8.82, 9.51], [0.0, 1.47, 9.61], [-4.16, 11.75, 11.7], [2.08, 4.38, 11.64], [2.08, 2.94, 13.75], [0.0, 1.47, 13.75], [0.0, 0.0, 15.83], [2.08, 4.41, 15.83], [2.08, 2.94, 17.91], [0.0, 1.47, 17.91], [0.0, 0.0, 19.99], [2.08, 4.41, 19.99], [2.08, 2.94, 22.07], [0.0, 1.47, 22.07], [4.11, 5.86, 24.15], [2.04, 4.37, 24.15], [-6.31, 8.61, 26.1], [-0.12, 1.37, 26.29], [-4.27, 11.29, 28.09], [2.01, 3.99, 28.23], [-0.0, 5.47, 7.95], [-2.08, 4.23, 7.29], [-2.08, 2.93, 9.51], [0.0, 7.35, 9.61], [0.0, 5.87, 11.7], [-2.08, 4.38, 11.64], [-2.08, 2.94, 13.75], [0.0, 7.36, 13.75], [0.0, 5.89, 15.83], [-2.08, 4.41, 15.83], [-2.08, 2.94, 17.91], [0.0, 7.36, 17.91], [0.0, 5.89, 19.99], [-2.08, 4.41, 19.99], [-2.08, 2.94, 22.07], [0.0, 7.36, 22.07], [-0.02, 5.89, 24.14], [-2.06, 4.36, 24.22], [-2.12, 2.95, 26.39], [-0.02, 7.36, 26.23], [0.0, 5.52, 27.95], [-2.19, 4.39, 28.53], [0.01, 4.14, 48.74], [0.79, 6.79, 48.08], [-6.65, 7.63, 48.11], [-2.7, 2.78, 47.61], [-4.78, 8.57, 47.76], [0.6, 3.05, 47.44], [2.43, 6.02, 47.18], [2.3, 4.06, 47.12], [-0.98, 2.01, 47.04], [-0.19, 4.73, 46.24], [-8.15, 5.77, 46.06], [1.01, 2.49, 45.36], [1.84, 6.41, 45.28], [1.52, 4.44, 45.01], [-0.52, 1.56, 45.01], [0.69, 7.71, 44.58], [-5.54, 7.73, 44.59], [-1.7, 2.83, 44.29], [-5.02, 9.7, 44.23], [-0.04, 0.53, 43.53], [0.37, 4.55, 43.33], [1.15, 7.16, 42.6], [-6.32, 8.13, 42.6], [-2.46, 3.24, 42.27], [-4.55, 9.13, 42.26], [0.86, 3.53, 41.86], [2.93, 6.48, 41.85], [2.63, 4.53, 41.52], [-0.68, 2.56, 41.51], [0.1, 5.16, 40.79], [-7.8, 6.25, 40.6], [1.31, 2.97, 39.87], [2.17, 6.88, 39.86], [1.86, 4.93, 39.53], [-0.23, 1.99, 39.53], [-3.14, 2.28, 39.12], [-5.23, 8.17, 39.12], [-1.37, 3.28, 38.79], [-4.68, 10.14, 38.78], [0.26, 0.97, 38.05], [0.69, 5.0, 37.86], [1.47, 7.61, 37.13], [-6.0, 8.58, 37.12], [-2.14, 3.69, 36.79], [-4.23, 9.58, 36.79], [1.18, 3.98, 36.38], [-0.91, 1.04, 36.38], [2.95, 4.98, 36.05], [-0.36, 3.0, 36.04], [0.43, 5.61, 35.32], [-7.48, 6.69, 35.12], [1.65, 3.41, 34.41], [-1.66, 1.44, 34.35], [2.16, 5.38, 34.03], [0.11, 2.46, 34.07], [-2.82, 2.72, 33.62], [-4.89, 8.66, 33.68], [-1.05, 3.72, 33.32], [-4.38, 10.62, 33.27], [0.64, 1.44, 32.6], [1.03, 5.44, 32.35], [-2.42, 2.23, 31.64], [-5.68, 9.08, 31.58], [-1.78, 4.15, 31.28], [-3.94, 10.08, 31.28], [1.39, 4.38, 30.81], [-0.69, 1.51, 31.13], [3.5, 5.58, 30.42], [-0.02, 3.33, 30.66], [0.74, 6.08, 29.9], [-4.15, 7.08, 48.74], [-3.37, 9.73, 48.08], [-2.48, 4.68, 48.11], [-6.86, 5.72, 47.61], [-0.61, 5.63, 47.76], [-3.56, 5.99, 47.44], [-1.73, 8.96, 47.18], [-1.86, 7.0, 47.12], [-5.14, 4.96, 47.04], [-4.35, 7.67, 46.24], [-3.98, 2.83, 46.06], [-3.15, 5.43, 45.36], [-2.32, 9.36, 45.28], [-2.64, 7.38, 45.01], [-4.69, 4.5, 45.01], [-3.47, 10.66, 44.58], [-1.38, 4.79, 44.59], [-5.86, 5.77, 44.29], [-0.86, 6.76, 44.23], [-4.21, 3.47, 43.53], [-3.79, 7.5, 43.33], [-3.01, 10.1, 42.6], [-2.15, 5.19, 42.6], [-6.62, 6.18, 42.27], [-0.39, 6.18, 42.26], [-3.3, 6.47, 41.86], [-1.23, 9.42, 41.85], [-1.53, 7.47, 41.52], [-4.84, 5.5, 41.51], [-4.06, 8.11, 40.79], [-3.63, 3.31, 40.6], [-2.85, 5.91, 39.87], [-2.0, 9.83, 39.86], [-2.3, 7.88, 39.53], [-4.39, 4.94, 39.53], [-7.31, 5.23, 39.12], [-1.07, 5.23, 39.12], [-5.54, 6.22, 38.79], [-0.52, 7.19, 38.78], [-3.9, 3.92, 38.05], [-3.47, 7.94, 37.86], [-2.69, 10.55, 37.13], [-1.84, 5.64, 37.12], [-6.3, 6.63, 36.79], [-0.07, 6.63, 36.79], [-2.98, 6.92, 36.38], [-5.07, 3.98, 36.38], [-1.21, 7.92, 36.05], [-4.52, 5.95, 36.04], [-3.72, 8.56, 35.33], [-3.31, 3.76, 35.09], [-2.51, 6.34, 34.41], [-5.82, 4.39, 34.37], [-1.95, 8.31, 34.09], [-4.04, 5.37, 34.03], [-6.97, 5.67, 33.65], [-0.75, 5.67, 33.63], [-5.2, 6.7, 33.35], [-0.21, 7.64, 33.32], [-3.6, 4.39, 32.52], [-3.17, 8.38, 32.47], [-6.5, 5.16, 31.66], [-1.52, 6.07, 31.62], [-5.8, 7.08, 31.44], [0.18, 7.06, 31.31], [-2.71, 7.49, 30.97], [-4.87, 4.4, 30.81], [-0.96, 8.32, 30.61], [-4.18, 6.36, 30.42], [-3.49, 8.91, 30.0]], "largest_force_eV_per_A": 0.051}, "notes_on_the_results": {"warnings": ["MgTiO₃'s bare levels, and so the dipole, are those of its partly filled plane, and may be far from a real surface's. So may the line-up, where the crystals hardly bond."]}, "run_times": ["structure search with the learned potential PET-MAD and D3 (206 atoms): 342 s on 16 vCPUs (Intel Xeon).", "r²SCAN+rVV10 potentials and edges of a bulk crystal in our DFT code, 2 runs (2 to 10 atoms): 5 to 13 s each on 16 vCPUs (AMD EPYC, Intel Xeon).", "HSE06 band edges of a bulk crystal in our DFT code, 2 runs (2 to 10 atoms): 7 to 19 s each on 16 vCPUs (AMD EPYC, Intel Xeon).", "r²SCAN+rVV10 relaxation of a slab in our DFT code, 3 runs (66 to 206 atoms): 40 to 1,168 s each on 16 vCPUs (AMD EPYC, Intel Xeon).", "r²SCAN+rVV10 single point of a slab in our DFT code, 3 runs (66 to 206 atoms): 71 to 191 s each on 16 vCPUs (AMD EPYC, Intel Xeon)."]}